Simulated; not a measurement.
{"property": "nucleation of a metal on a surface: a small cluster, flat against heaped", "metal": "Pd", "atoms": 4, "substrate": "TiN(111), with a full layer of O in the places of the next N", "series": ["Pd clusters on TiN(111), with a full layer of O in the places of the next N, by the number of atoms", "Clusters of 4 atoms on TiN(111), with a full layer of O in the places of the next N, by the metal", "Clusters of 4 Pd atoms, by the substrate"], "slab": "The slab was cut from the bulk crystal, with 7 atomic layers, of which 4 are Ti. The lowest 3 are held at the bulk's places. A held layer of O covers its back. Its cell has 108 atoms. The full, ordered layer is an idealised ending.", "method": "Plane-wave PAW DFT, with a dipole correction, a 3×3 k-mesh and 0.15 eV of Gaussian smearing, from which the energies are extrapolated to none. r²SCAN+rVV10 (cutoff 570 eV) chose the structures. RPBE (510 eV) and PBEsol (510 eV) relaxed those again wherever they give a value, with no wider search. All are on r²SCAN+rVV10's lattice. In the DFT code each final energy had a search for lower electronic states with collinear spins, which doesn't try every magnetic order. There is no spin–orbit, zero-point or thermal term, and no vibrations were calculated. The free atom is in each method's lowest state, which needn't be the real atom's.", "search": "The learned potentials PET-MAD-S v1.6.0 and PET-OMat-S v1.0.0 (with D3) and a third one relaxed 450 random, grown and altered starts, and any that split or came within 4.3 Å of its periodic image was dropped. r²SCAN+rVV10 at 450 eV on a 2×2 k-mesh shifted off Γ began to relax 19 of their low structures, and went on with 5, of which 3 had the full settings. A potential also chose some of the relaxations' steps, but every structure here ends on DFT's own forces (at most 0.06 eV/Å, or 0.08 in the other relaxed methods).", "definitions": "A cluster is heaped if an atom sits on top of others, or stands over 1.2 Å above one and clearly further from the slab, so an upright one counts. Any other is called flat, and can be tilted, puckered or even three-dimensional. Either may be a saddle. One under which a bond of the slab has parted counts apart, as reacted. Reactions, alloying and defects weren't searched for. But for their difference, the energies are of the lower of flat and heaped, and a positive binding is a gain.", "known_errors": "This method missed our own marks against measurements. In r²SCAN+rVV10, dimers' binding on metals had a median error of 47% (0.09 eV; always guessing the measured median gives 34%), too strong in 6 of 14, with the right sign in 10 of 11 changes over 0.1 eV. Lone atoms' binding, nearly all on metals, had a median error of 26% (0.53 eV; always guessing the measured median gives 15%), too strong in 21 of 26, with the right sign in 48 of 62 changes over 0.1 eV. Whether the flat cluster of six is the lower gave the observed wetting in 50 of 59 pairs, and wrongly said 'wets' in 9 and 'does not wet' in 0, while guessing that metals alone are wetted gets 50. No nitride, silica or passivated face was among these. A search of twice the effort from another seed, on 25 random pairs of this sort, ended over 0.1 eV lower for 8 of 129 structures and as much higher for 1 (by at most 1.2 eV, or 11% of that one's binding against free atoms). It found 6 forms that the first hadn't, and missed 3. With a denser mesh (and a metal one layer thicker) or a wider sheet, the binding per atom of 12 clusters of four against free atoms moved by at most 0.09 eV (2%). Heaped less flat moved by at most 0.11 eV (10% of its mean size), but for one case whose new search missed the lowest heap, by 2.0 eV.", "doubts": ["Bulk Pd is magnetic in r²SCAN+rVV10 and RPBE, which the real metal isn't."], "energies_eV": {"heaped less flat, for the whole cluster (positive if flat is lower)": {"r²SCAN+rVV10": -1.08, "RPBE": -1.24, "PBEsol": -1.06}, "binding per atom, against lone adatoms": {"r²SCAN+rVV10": 0.73, "RPBE": 0.77, "PBEsol": 0.7}, "binding of the last atom, against a lone adatom": {"r²SCAN+rVV10": 1.89, "RPBE": 1.87, "PBEsol": 1.8}, "energy per atom over the bulk metal": {"r²SCAN+rVV10": 1.89, "RPBE": 1.47, "PBEsol": 1.97}, "binding per atom, against free atoms": {"r²SCAN+rVV10": 2.55, "RPBE": 1.63, "PBEsol": 2.48}, "binding against two clusters, of 2 and 2 atoms": {"r²SCAN+rVV10": 2.37, "RPBE": 2.6, "PBEsol": 2.25}}, "agreement_on_the_sign": {"heaped less flat, for the whole cluster (positive if flat is lower)": "all 3 methods agree", "binding per atom, against lone adatoms": "all 3 methods agree"}, "structures_in_r²SCAN+rVV10": {"surface_cell_ang": [[10.35, 0.0], [-5.17, 8.96]], "flat": {"shape": "planar", "raised_atoms": 0, "distances_between_neighbours_ang": [2.56, 2.56, 2.61, 2.61, 2.81], "each_atom's_nearest_in_the_slab_ang": ["O 2.13", "O 2.08", "O 2.13", "O 2.10"], "heights_over_the_clean_slab's_highest_atom_but_H_ang": [2.12, 2.11, 2.12, 1.79], "largest_move_of_a_slab_atom_but_H_ang": 0.16, "bader_charge_e": 0.84, "atoms'_Hirshfeld_moments_muB": [0.7, 0.7, 0.7, 0.2], "moment_of_the_cell_muB": 2.3, "work_function_eV": 4.63, "binding_within_the_cluster_lifted_off_and_frozen_eV": 6.43, "binding_of_that_frozen_cluster_to_the_slab_eV": 2.71, "distance_to_its_periodic_image_ang": 6.0, "atoms_from_its_middle_ang": ["Pd 1.21 -0.72 0.09", "Pd 1.09 1.89 0.07", "Pd -1.23 0.68 0.09", "Pd -1.07 -1.85 -0.25"], "nearest_slab_atoms_ang": ["O 1.03 1.78 -2.00", "O -1.65 -2.86 -1.99", "O -1.60 0.35 -1.98", "O 1.10 -1.21 -1.98", "Ti -0.73 -1.26 -2.81", "O 3.61 0.26 -2.02", "O -1.58 3.26 -2.02", "Ti 1.89 0.28 -3.04", "Ti -0.70 1.77 -3.04"]}, "heaped": {"shape": "three-dimensional", "raised_atoms": 1, "distances_between_neighbours_ang": [2.53, 2.53, 2.53, 2.56, 2.56, 2.56], "each_atom's_nearest_in_the_slab_ang": ["O 2.17", "O 2.17", "O 2.17", "O 4.60"], "heights_over_the_clean_slab's_highest_atom_but_H_ang": [2.2, 2.2, 2.2, 4.3], "largest_move_of_a_slab_atom_but_H_ang": 0.06, "bader_charge_e": 0.75, "atoms'_Hirshfeld_moments_muB": [0.7, 0.7, 0.7, 0.5], "moment_of_the_cell_muB": 2.8, "work_function_eV": 4.57, "binding_within_the_cluster_lifted_off_and_frozen_eV": 7.51, "binding_of_that_frozen_cluster_to_the_slab_eV": 2.71, "distance_to_its_periodic_image_ang": 8.3, "atoms_from_its_middle_ang": ["Pd 0.73 1.27 -0.52", "Pd -1.46 0.00 -0.52", "Pd 0.73 -1.27 -0.52", "Pd 0.00 0.00 1.57"], "nearest_slab_atoms_ang": ["O -1.76 0.00 -2.68", "O 0.88 -1.52 -2.68", "O 0.88 1.52 -2.68"]}}, "lone_adatom": {"binding_against_the_free_atom_eV": {"r²SCAN+rVV10": 1.83, "RPBE": 0.85, "PBEsol": 1.77}, "in_r²SCAN+rVV10": {"each_atom's_nearest_in_the_slab_ang": ["O 2.31, O 2.35, O 2.35, Ti 2.44"], "heights_over_the_clean_slab's_highest_atom_but_H_ang": [1.52], "largest_move_of_a_slab_atom_but_H_ang": 0.1, "bader_charge_e": 0.39, "atoms'_Hirshfeld_moments_muB": [0.0], "moment_of_the_cell_muB": 0.0, "work_function_eV": 4.83}}, "free_atom's_unpaired_electrons": {"r²SCAN+rVV10": 0.0, "RPBE": 0.0, "PBEsol": 0.0}, "bulk_metal_cohesive_energy_eV": {"r²SCAN+rVV10": 4.44, "RPBE": 3.09, "PBEsol": 4.44}, "clean_slab_in_r²SCAN+rVV10": {"work_function_eV": 5.64}, "other_runs": "Those of the lone adatom, the clean slab and the other references are in this pair's record of two atoms, and each smaller cluster's in its own.", "run_times": ["relaxations with a learned potential, and not DFT, 5 runs (112 atoms): 1 to 19 s each on one shared H100.", "search for a cluster's structures on the learned potential PET-MAD-S v1.6.0 (112 atoms): 607 s on 8 vCPUs (AMD EPYC).", "search for a cluster's structures on the learned potential PET-OMat-S v1.0.0 (112 atoms): 386 s on 8 vCPUs (AMD EPYC).", "r²SCAN+rVV10 points of a first look at a cluster, in the DFT code, 9 runs (112 atoms): 89 to 167 s each on 8 vCPUs (AMD EPYC, AMD EPYC 9755, Intel Xeon).", "r²SCAN+rVV10 points of a first look at a cluster (first steps chosen on PET-MAD-S v1.6.0, corrected to them), in the DFT code, 3 runs (112 atoms): 114 to 200 s each on 8 vCPUs (AMD EPYC 9755, Intel Xeon).", "r²SCAN+rVV10 points of a first look at a cluster (first steps chosen on PET-OMat-S v1.0.0, corrected to them), in the DFT code, 7 runs (112 atoms): 103 to 207 s each on 8 vCPUs (AMD EPYC, AMD EPYC 9755, Intel Xeon).", "r²SCAN+rVV10 points that relax a cluster (first steps chosen on PET-MAD-S v1.6.0, corrected to them), in the DFT code (112 atoms): 121 s on 8 vCPUs (AMD EPYC).", "r²SCAN+rVV10 points that relax a cluster, with the search for lower states, in the DFT code, 2 runs (112 atoms): 5,551 to 7,046 s each on 32 vCPUs (AMD EPYC, Intel Xeon).", "r²SCAN+rVV10 points that relax a cluster, with the search for lower states (first steps chosen on PET-MAD-S v1.6.0, corrected to them), in the DFT code (112 atoms): 4,803 s on 32 vCPUs (AMD EPYC).", "RPBE points that relax a cluster, with the search for lower states, in the DFT code, 2 runs (112 atoms): 728 to 962 s each on 32 vCPUs (AMD EPYC, Intel Xeon).", "PBEsol points that relax a cluster, with the search for lower states, in the DFT code, 2 runs (112 atoms): 416 to 1,500 s each on 32 vCPUs (AMD EPYC, Intel Xeon).", "r²SCAN+rVV10 single points of a cluster lifted off its slab, with the search for lower states, in the DFT code, 2 runs (4 atoms): 143 to 222 s each on 8 vCPUs (AMD EPYC 9755, Intel Xeon)."]}